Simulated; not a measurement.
{"formula": "Ti6IrGe2", "space_group": "P-62m", "property": "Bader charges", "method": {"name": "r²SCAN, with Bader's analysis of the density", "program": "our DFT code", "known_error": "In our tests on over 100 crystals, our DFT code's and VASP's mean charges of an element differed by 0.01 e in the median, and by about 0.3 e at most, in perchlorates, where our DFT code's match a calculation with all the electrons."}, "notes": ["Sites are numbered by element in the order of the structure's list, and are given only where an element's atoms differ by 0.05 e or more.", "A Bader charge is not an oxidation state: in a salt it's usually smaller, and in an alloy it also counts how the atoms share the space.", "Our own script averages the atoms' charges, and gives any maximum of the density on a bond between two like atoms of a non-metal or metalloid to those atoms.", "Electrons between the atoms, as in an electride, count as an atom's unless the density has a maximum there.", "The values leave out spin–orbit coupling.", "The remaining notes are on the crystal's structure and ground state.", "r²SCAN can give a metal moments that are too large, or that the real one lacks, and can choose the wrong order."], "values": {"mean_charges_e": {"Ti": 1.09, "Ir": -2.73, "Ge": -1.91}, "charges_of_unlike_sites_e": {"Ti1": 1.05, "Ti2": 1.13}, "mean_basin_volumes_Å3": {"Ti": 12.0, "Ir": 26.9, "Ge": 24.2}}, "structure": {"cell": {"a": 7.221, "c": 3.266}, "sites": [["Ti", "3f", 0.4058, 0, 0], ["Ti", "3g", 0.7356, 0, 0.5], ["Ir", "1a", 0, 0, 0], ["Ge", "2d", "1/3", "2/3", 0.5]], "relaxed_in": "r²SCAN", "starting_structure": "a guess, made by putting other elements into a known structure and scaling its cell"}, "ground_state": {"method": "r²SCAN", "program": "our DFT code", "energy_above_hull_meV_per_atom": 67, "magnetic_order": "antiferromagnetic"}, "run_times": {"this_property": ["Our DFT code, r²SCAN single point with Bader charges (18 atoms, 392 k-points, spin-polarised): 95 s on 16 vCPUs (AMD EPYC)."]}}